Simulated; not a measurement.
{"title": "Br dissolved in CsCl-type RuSi, between its sites and at its vacancies", "series": ["Br in silicides, at vacancies", "Br in silicides, between the sites", "Light impurities in CsCl-type RuSi, at Ru vacancies", "Light impurities in CsCl-type RuSi, at Si vacancies", "Light impurities in CsCl-type RuSi, between the sites"], "method": "Plane-wave PAW DFT in VASP 6.6.1, in a neutral periodic cell of the ideal crystal, of fixed size, with no spin–orbit coupling. The supercells have no spin, though PBEsol tested the guest's main structures for a moment. The learned potentials PET-OMat-S 1.0 and PET-MAD-S 1.6 proposed structures and shaped the optimiser's steps, and give none of the values. r²SCAN relaxed them with quicker settings: a coarse 2×2×2 k-mesh, a smearing of 0.2 eV, a cutoff of 400 eV, and softer PAW datasets, some with fewer semicore shells. Those also gave the guest's force constants, by central differences with the host held still. Its final energies are single points at 500 eV, with the recommended or harder datasets, on a 5×5×5 mesh in the coarse mesh's density (Harris's energy), extrapolated from a smearing of 0.1 eV to none. For those each structure was given any symmetry that it had within 0.1 Å, and stretched to those datasets' lattice, which was relaxed at 800 eV. r²SCAN+rVV10, PBEsol and RPBE gave single points at those structures on the coarse mesh, stretched to each one's own lattice (for r²SCAN+rVV10 only to first order, by the pressure), and take r²SCAN's correction for the mesh and its force constants. Each relaxed its own gases and elements.", "search": "Each potential relaxed the guest from starts all over the crystal and within 2.8 Å of each vacancy, and shook the lowest forms. Forms with a neighbour of another element in the vacancy, and the guest at that neighbour's site, were also sought. r²SCAN screened the unlike low ones by single points, and relaxed the likeliest. A lower form can be missed, and the guest meets no other defect or guest. Twenty random cases were searched again, harder and from another seed but with the same potentials. They gave no lower interstitial, and one trap that was 0.04 eV lower. ", "definitions": "A solution energy is that of putting one guest atom in the crystal, in the lowest form found, and is positive where that costs energy. It's static unless it has the zero-point energies, of the guest and the gas alone. At a vacancy the guest may take the empty site or lie beside it, and the removed atom joins its own pure element (hexagonal close-packed Ru; diamond-cubic Si), so those energies are lower in a crystal that is poor in that element, and the sites are not for one equilibrium. A binding energy is that gained when an interstitial guest meets a vacancy that is already there. A solubility is the guests per host atom in equilibrium with 1 bar of each named gas, for an ideal gas and guests that don't meet. Above about −2 it only says how far the guest's activity must fall for the solution to be dilute, and any compound that the guest forms with the host would cap it. Values at a temperature count the guest's own harmonic vibrations and its equivalent places, but not the host's vibrations, expansion, melting or changes of phase, which can be worth a decade or two. A relaxation volume is the defect's swelling of the crystal at a fixed shape: the rise in the cell's pressure times its volume, over the bulk modulus for an even scaling of the perfect crystal. A free crystal's can differ much where the crystal is anisotropic or its atoms shift under pressure, and a small one even in sign. The strain energy is roughly what the even swelling would release, and hasn't been taken off.", "known_errors": "We found no sound measurement for this sort of guest and host, so these values are unchecked. In tests, a still finer mesh moved solution and binding energies by up to 0.07 eV (6%) in eight cases, harder datasets at 600 eV by up to 0.04 eV (1%) in six, and a self-consistent density moved five solution energies by up to 0.03 eV (1%). Seventeen metals' vacancies were within 3% of a second program's. The fine mesh's own correction can be 0.6 eV (20 to 60%), so the other methods, which borrow it, aren't wholly independent. The cell's size wasn't tested. Relaxation volumes come from the coarse mesh, and were up to 12% off for five interstitials, and probably about 20% for copper's vacancy, though one doubtful test gave 50%.", "doubts": ["Some of these results are doubtful; see the notes after them."], "host": {"name": "CsCl-type RuSi", "structure": "CsCl type", "space_group": "Pm-3m (221)", "r²SCAN lattice constants, Å": [2.916, 2.916, 2.916], "r²SCAN bulk modulus, under a uniform stretch with no relaxation, GPa": 280, "supercell": "108 sites, about 12 Å or more from their images", "formation energy, eV per atom": {"r²SCAN": -0.64, "r²SCAN+rVV10": -0.66, "PBEsol": -0.72, "RPBE": -0.61}, "r²SCAN mean Bader charges, e": {"Ru": -0.78, "Si": 0.78}}, "forms": {"as an interstitial": {"solution energy, eV": {"from Br₂ gas": {"static": {"r²SCAN": 10.87, "r²SCAN+rVV10": 10.83, "PBEsol": 10.28, "RPBE": 10.32}, "with zero-point energies": {"r²SCAN": 10.9, "r²SCAN+rVV10": 10.87, "PBEsol": 10.32, "RPBE": 10.35}}, "from HBr, leaving H₂": {"static": {"r²SCAN": 11.41, "r²SCAN+rVV10": 11.36, "PBEsol": 10.81, "RPBE": 10.8}, "with zero-point energies": {"r²SCAN": 11.43, "r²SCAN+rVV10": 11.38, "PBEsol": 10.83, "RPBE": 10.81}}}, "agreement": "r²SCAN, r²SCAN+rVV10, PBEsol and RPBE put the static solution energy from Br₂ gas from 10.28 to 10.87 eV, a spread of 5% of r²SCAN's value.", "log₁₀ of the solubility in this form": {"under Br₂": {"100 °C": {"r²SCAN": -152.2, "r²SCAN+rVV10": -151.6, "PBEsol": -143.8, "RPBE": -143.5}, "400 °C": {"r²SCAN": -86.3, "r²SCAN+rVV10": -86.0, "PBEsol": -81.3, "RPBE": -81.1}, "800 °C": {"r²SCAN": -55.5, "r²SCAN+rVV10": -55.3, "PBEsol": -52.3, "RPBE": -52.2}}, "under HBr and H₂": {"100 °C": {"r²SCAN": -159.8, "r²SCAN+rVV10": -159.2, "PBEsol": -151.3, "RPBE": -150.3}, "400 °C": {"r²SCAN": -90.8, "r²SCAN+rVV10": -90.4, "PBEsol": -85.7, "RPBE": -85.1}, "800 °C": {"r²SCAN": -58.4, "r²SCAN+rVV10": -58.2, "PBEsol": -55.2, "RPBE": -54.8}}}, "r²SCAN's lowest form": {"form": "The guest lies 1.46 Å from the nearest site, which is one of Si. Sites with no atom of their own within 0.7 Å: Si (1.5 Å from the guest), Si (1.5 Å from the guest). An atom of Si (2.2 Å from the guest) lies off the sites, or shares one. An atom of Si (2.2 Å from the guest) lies off the sites, or shares one.", "guest's nearest atoms' distances, Å": {"Si": [2.2, 2.2], "Ru": [2.45, 2.45, 2.45, 2.45]}, "guest's Bader charge, e": -0.84, "guest's Bader volume, Å³": 15.4, "quanta of the guest's vibrations, meV": [26, 26, 37], "relaxation volume, Å³": 34.4, "strain energy of the fixed cell, eV": 0.77, "atoms around the guest (x y z from it, Å)": "Si 0.00 0.00 2.20; Si 0.00 0.00 -2.20; Ru 1.73 -1.73 0.00; Ru -1.73 1.73 0.00; Ru -1.73 -1.73 0.00; Ru 1.73 1.73 0.00; Si -2.94 0.00 -1.39; Si 0.00 -2.94 -1.39; Si 0.00 -2.94 1.39; Si -2.94 0.00 1.39; Si 0.00 2.94 -1.39; Si 2.94 0.00 -1.39; Si 2.94 0.00 1.39; Si 0.00 2.94 1.39"}, "other low forms": [{"static energy over that form, eV": {"r²SCAN": 0.2, "r²SCAN+rVV10": 0.19, "PBEsol": 0.08, "RPBE": -0.05}, "in r²SCAN": {"form": "The guest is on a site of Si, 0.13 Å from its centre. An atom of Si (2.9 Å from the guest) lies off the sites, or shares one.", "guest's nearest atoms' distances, Å": {"Ru": [2.62, 2.62, 2.66, 2.66, 2.69, 2.69, 2.7, 2.7], "Si": [2.87, 2.89, 3.02, 3.02, 3.03, 3.03, 3.06]}, "guest's Bader charge, e": -0.3, "guest's Bader volume, Å³": 14.7, "quanta of the guest's vibrations, meV": [20, 21, 23], "relaxation volume, Å³": 34.3, "strain energy of the fixed cell, eV": 0.77, "atoms around the guest (x y z from it, Å)": "Ru 1.85 1.37 -1.26; Ru -1.85 1.37 -1.26; Ru 1.55 1.42 1.62; Ru -1.55 1.42 1.62; Ru 1.57 -1.66 -1.43; Ru -1.57 -1.66 -1.43; Ru -1.51 -1.60 1.57; Ru 1.51 -1.60 1.57; Si 0.00 2.86 0.06; Si 0.00 1.40 -2.53; Si 0.00 -0.07 3.02; Si 0.00 -0.70 -2.94; Si 3.03 -0.16 0.13; Si -3.03 -0.16 0.13; Si 0.00 -3.06 0.09"}}]}, "at the Ru vacancy": {"lone vacancy's formation energy, eV": {"r²SCAN": 1.98, "r²SCAN+rVV10": 2.07, "PBEsol": 2.04, "RPBE": 1.89}, "solution energy, with the making of the vacancy, eV": {"from Br₂ gas": {"static": {"r²SCAN": 7.93, "r²SCAN+rVV10": 7.78, "PBEsol": 6.92, "RPBE": 7.37}, "with zero-point energies": {"r²SCAN": 7.95, "r²SCAN+rVV10": 7.8, "PBEsol": 6.94, "RPBE": 7.38}}, "from HBr, leaving H₂": {"static": {"r²SCAN": 8.47, "r²SCAN+rVV10": 8.31, "PBEsol": 7.45, "RPBE": 7.84}, "with zero-point energies": {"r²SCAN": 8.47, "r²SCAN+rVV10": 8.31, "PBEsol": 7.45, "RPBE": 7.85}}}, "binding energy, eV": {"static": {"r²SCAN": 4.92, "r²SCAN+rVV10": 5.12, "PBEsol": 5.4, "RPBE": 4.84}, "with zero-point energies": {"r²SCAN": 4.94, "r²SCAN+rVV10": 5.13, "PBEsol": 5.42, "RPBE": 4.85}}, "agreement": "r²SCAN, r²SCAN+rVV10, PBEsol and RPBE put the static binding energy from 4.84 to 5.40 eV, a spread of 11% of r²SCAN's value.", "log₁₀ of the vacancies per host atom that would trap half of the guests": {"100 °C": {"r²SCAN": -68.0, "r²SCAN+rVV10": -70.6, "PBEsol": -74.0, "RPBE": -65.6}, "400 °C": {"r²SCAN": -38.1, "r²SCAN+rVV10": -39.6, "PBEsol": -41.1, "RPBE": -36.4}, "800 °C": {"r²SCAN": -24.1, "r²SCAN+rVV10": -25.0, "PBEsol": -25.9, "RPBE": -22.9}}, "in r²SCAN": {"form": "The guest is on a site of Ru, 0.53 Å from its centre.", "guest's nearest atoms' distances, Å": {"Si": [2.38, 2.38, 2.73, 2.73, 2.73, 2.73, 2.97, 2.97], "Ru": [2.64, 2.64, 3.05, 3.05]}, "guest's Bader charge, e": -0.72, "guest's Bader volume, Å³": 16.4, "quanta of the guest's vibrations, meV": [17, 18, 20], "relaxation volume, Å³": 13.7, "strain energy of the fixed cell, eV": 0.12, "atoms around the guest (x y z from it, Å)": "Si 1.65 1.21 -1.21; Si -1.65 1.21 -1.21; Ru 0.00 2.61 0.40; Ru 0.00 -0.40 -2.61; Si -1.55 1.11 1.95; Si -1.55 -1.95 -1.11; Si 1.55 1.11 1.95; Si 1.55 -1.95 -1.11; Si 1.44 -1.83 1.83; Si -1.44 -1.83 1.83; Ru -3.00 -0.40 0.40; Ru 3.00 -0.40 0.40; Ru 0.00 -0.38 3.32; Ru 0.00 -3.32 0.38"}}, "at the Si vacancy": {"lone vacancy's formation energy, eV": {"r²SCAN": 0.21, "r²SCAN+rVV10": 0.39, "PBEsol": 0.89, "RPBE": 0.44}, "solution energy, with the making of the vacancy, eV": {"from Br₂ gas": {"static": {"r²SCAN": 5.32, "r²SCAN+rVV10": 5.17, "PBEsol": 4.72, "RPBE": 5.15}, "with zero-point energies": {"r²SCAN": 5.34, "r²SCAN+rVV10": 5.19, "PBEsol": 4.74, "RPBE": 5.17}}, "from HBr, leaving H₂": {"static": {"r²SCAN": 5.86, "r²SCAN+rVV10": 5.7, "PBEsol": 5.25, "RPBE": 5.62}, "with zero-point energies": {"r²SCAN": 5.86, "r²SCAN+rVV10": 5.71, "PBEsol": 5.25, "RPBE": 5.63}}}, "binding energy, eV": {"static": {"r²SCAN": 5.77, "r²SCAN+rVV10": 6.05, "PBEsol": 6.45, "RPBE": 5.62}, "with zero-point energies": {"r²SCAN": 5.78, "r²SCAN+rVV10": 6.06, "PBEsol": 6.47, "RPBE": 5.62}}, "agreement": "r²SCAN, r²SCAN+rVV10, PBEsol and RPBE put the static binding energy from 5.62 to 6.45 eV, a spread of 14% of r²SCAN's value.", "log₁₀ of the vacancies per host atom that would trap half of the guests": {"100 °C": {"r²SCAN": -78.2, "r²SCAN+rVV10": -82.0, "PBEsol": -87.0, "RPBE": -74.8}, "400 °C": {"r²SCAN": -43.2, "r²SCAN+rVV10": -45.3, "PBEsol": -47.8, "RPBE": -41.0}, "800 °C": {"r²SCAN": -26.8, "r²SCAN+rVV10": -28.1, "PBEsol": -29.6, "RPBE": -25.3}}, "in r²SCAN": {"form": "The guest is on a site of Si, 0.0 Å from its centre.", "guest's nearest atoms' distances, Å": {"Ru": [2.61, 2.61, 2.61, 2.61, 2.61, 2.61, 2.61, 2.61], "Si": [2.98, 2.98, 2.98, 2.98, 2.98, 2.98]}, "guest's Bader charge, e": -0.28, "guest's Bader volume, Å³": 14.2, "quanta of the guest's vibrations, meV": [21, 21, 21], "relaxation volume, Å³": 9.4, "strain energy of the fixed cell, eV": 0.06, "atoms around the guest (x y z from it, Å)": "Ru 1.51 -1.51 -1.51; Ru -1.51 1.51 -1.51; Ru 1.51 1.51 1.51; Ru -1.51 -1.51 -1.51; Ru 1.51 -1.51 1.51; Ru -1.51 1.51 1.51; Ru -1.51 -1.51 1.51; Ru 1.51 1.51 -1.51; Si 0.00 -2.98 0.00; Si 0.00 0.00 2.98; Si -2.98 0.00 0.00; Si 0.00 0.00 -2.98; Si 2.98 0.00 0.00; Si 0.00 2.98 0.00"}}}, "notes_on_the_results": {"doubts": ["The fixed cell holds 0.77 eV of strain with the lowest interstitial, and in a larger one its energy would probably be lower by half of that or more."]}, "run_times": ["a perfect crystal, relaxed in r²SCAN in VASP, 4 runs (2 atoms): 43 to 171 s each on 32 vCPUs (AMD EPYC, Intel Xeon).", "a perfect crystal, relaxed in PBEsol in VASP, 3 runs (2 atoms): 35 to 61 s each on 32 vCPUs (AMD EPYC, Intel Xeon).", "a perfect crystal, relaxed in RPBE in VASP, 3 runs (2 atoms): 33 to 104 s each on 32 vCPUs (AMD EPYC, Intel Xeon).", "a perfect crystal, relaxed in r²SCAN+rVV10 in VASP, 3 runs (2 atoms): 77 to 169 s each on 32 vCPUs (AMD EPYC, Intel Xeon).", "a reference gas, relaxed in r²SCAN in VASP, with its vibrations, 3 runs (2 atoms): 171 to 225 s each on 16 vCPUs (AMD EPYC).", "a reference gas, relaxed in PBEsol in VASP, with its vibrations, 3 runs (2 atoms): 78 to 195 s each on 16 vCPUs (AMD EPYC).", "a reference gas, relaxed in RPBE in VASP, with its vibrations, 3 runs (2 atoms): 80 to 177 s each on 16 vCPUs (AMD EPYC).", "a reference gas, relaxed in r²SCAN+rVV10 in VASP, with its vibrations, 3 runs (2 atoms): 389 to 766 s each on 16 vCPUs (AMD EPYC).", "single points in r²SCAN and r²SCAN+rVV10 in VASP, with Bader charges by critic2, and r²SCAN's levels on the fine mesh, 9 runs (107 to 109 atoms): 1,742 to 4,098 s each on 32 vCPUs (AMD EPYC, Intel Xeon).", "a PBEsol single point in VASP, on the coarse mesh, 9 runs (107 to 109 atoms): 473 to 859 s each on 16 vCPUs (AMD EPYC).", "a RPBE single point in VASP, on the coarse mesh, 9 runs (107 to 109 atoms): 665 to 1,186 s each on 16 vCPUs (AMD EPYC).", "a search for forms and paths with the learned potential PET-OMat-S 1.0, which only proposes structures (109 atoms): 592 s on 8 vCPUs (AMD EPYC).", "a search for forms and paths with the learned potential PET-MAD-S 1.6, which only proposes structures (109 atoms): 755 s on 8 vCPUs (Intel Xeon).", "the choice of the next runs, with any further paths from the learned potential PET-OMat-S 1.0, 7 runs: 2 to 36 s each on 4 vCPUs (AMD EPYC, Intel Xeon).", "a r²SCAN single point in VASP, to screen a proposed structure, 24 runs (107 to 109 atoms): 340 to 839 s each on 16 vCPUs (AMD EPYC, Intel Xeon).", "a r²SCAN relaxation in VASP, with the guest's force constants, 7 runs (108 to 109 atoms): 1,182 to 3,498 s each on 32 vCPUs (AMD EPYC, Intel Xeon).", "a r²SCAN search for a saddle in VASP, with the guest's force constants and a descent to its ends, 3 runs (109 atoms): 1,569 to 4,716 s each on 32 vCPUs (AMD EPYC, Intel Xeon).", "a r²SCAN search for a saddle in VASP, from an elastic band, with the guest's force constants and a descent to its ends, 2 runs (109 atoms): 5,806 to 10,925 s each on 32 vCPUs (AMD EPYC).", "PBEsol single points in VASP, with and without spin, 4 runs (108 to 109 atoms): 1,173 to 1,748 s each on 16 vCPUs (AMD EPYC, Intel Xeon).", "a search for single sites' forms with the learned potential PET-MAD-S 1.6, which only proposes structures, 2 runs (107 atoms): 390 to 628 s each on 4 vCPUs (AMD EPYC).", "a search for single sites' forms with the learned potential PET-OMat-S 1.0, which only proposes structures, 2 runs (107 atoms): 212 to 390 s each on 4 vCPUs (AMD EPYC).", "a r²SCAN relaxation in VASP, 2 runs (107 atoms): 842 to 882 s each on 32 vCPUs (AMD EPYC).", "a search for the guest's forms at a vacancy with the learned potential PET-OMat-S 1.0, which only proposes structures, 4 runs (108 atoms): 81 to 156 s each on 8 vCPUs (AMD EPYC, Intel Xeon).", "a search for the guest's forms at a vacancy with the learned potential PET-MAD-S 1.6, which only proposes structures, 2 runs (108 atoms): 148 to 199 s each on 8 vCPUs (AMD EPYC, Intel Xeon)."]}